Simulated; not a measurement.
{"material": "Fd-3m C(110) on Fm-3m Rb₂PbCl₆(110)", "family": "junctions of semiconductors and insulators", "design": {"substrate": "Rb2PbCl6", "film": "C", "fit": 1}, "method": "One abrupt interface between two stoichiometric slabs in vacuum, at 0 K, with the film strained to the substrate. Indices are on the axes of each space group's standard setting. Each crystal was relaxed beforehand in r²SCAN+rVV10 in VASP. The learned potential PET-MAD ranked its faces and endings, and with D3 chose the arrangement, and but for magnetic metals and some other magnets set the film's thinning and inner displacements and each slab's far face, which DFT holds as they are. r²SCAN+rVV10 in our DFT code (PAW, 480 eV, dipole correction) relaxed up to 6 Å on each side of the interface, and the same atoms of each slab alone, for up to three pairs of endings. The values are those of the pair with the highest work of separation less the cost of its two cuts, which is the potential's less what the bare slabs gain in DFT. A bare slab of diamond, Si, Ge or SiC is then run again, as a single point, from alternating spins on its atoms that lack a fourth neighbour. If that lowers it by over 0.02 J/m², the joined cell is run from the same start. A cell that spin lowers by over 0.005 J/m², and leaves with a force of over 0.3 eV/Å, is relaxed again with it, and each cell's lowest state counts. That is done for the first pair of endings, and for any other that trails it by less than the first's bare slabs gain plus 0.15 J/m², and their ranking then counts each joined cell's gain too. Band edges are those of the unstrained bulk crystals in HSE06, plus any spin–orbit shift, lined up by the atoms' potentials in each slab's middle, and followed to the interface along any field there. The spin–orbit shifts of Rb₂PbCl₆ are HSE06's own, on that build. They're how far the whole zone's edges move, against the mean potential, when the coupling is turned on.", "check_against_measurements": {"summary": "The valence offsets were compared with published measurements on 103 pairs, whatever face was measured, and the conduction offsets on 40, many of them derived from measured gaps. They were 0.91 and 0.93 eV off (root mean square). Half of the valence offsets were within 0.38 eV, but 19 missed by over 1 eV, and the worst by 3.9 eV. Sorted afterwards, those with a face that is said to be made neutral by a partly filled plane, or with a warning of a field, did no better than predicting no change, and those with a gap of over 6 eV were about 1.2 eV off. The work and the dipole are unchecked. About a fifth of the library was added after this comparison: most of its magnets, ordered alloys and semimetals, every crystal of over 24 atoms, and those with Pr, Nd or a noble gas.", "properties": {"valence offset": {"bar": "missed, with a mean error in a change of 0.92 eV, against a bar of 0.35 and 1.76 for predicting no change", "least_change_taken_as_resolved": "0.95 eV"}, "conduction offset": {"bar": "missed, with a mean error in a change of 0.70 eV, against a bar of 0.35 and 1.42 for predicting no change", "least_change_taken_as_resolved": "0.95 eV"}}}, "known_limit": "Our DFT code often warns that a k-mesh, which is shifted off Γ, lacks the crystal's symmetry. For 107 bulk crystals with that warning, the HSE06 gaps were within 0.1 eV of VASP's. Its effect on the slabs is untested.", "warnings": ["Nothing tests how far the two crystals would react in time, or whether this interface could be grown. Other faces, endings or oxygen contents can give very different values."], "caution": "Some of these results are doubtful; see the notes after them.", "substrate": {"formula": "Rb2PbCl6", "space_group": "Fm-3m", "lattice_lengths_A": [10.141, 10.141, 10.141], "face": "(110)", "cells_in_the_ending": 1, "outer_planes_before_relaxing": "Cl₂, Rb₂PbCl₂ at 1.8 Å (the cut goes through a plane of Cl₄, and leaves it partly filled, with Cl₂)", "on_the_relaxed_bare_face": "each element's outermost atom lies at a depth of 0.0 Å for Cl, 1.6 Å for Pb and 1.9 Å for Rb", "hse06_gap_eV": 2.29, "r2scan_rvv10_gap_without_spin_orbit_coupling_eV": 1.46, "spin_orbit_coupling_included": true, "bare_ionisation_energy_eV": 8.3, "bare_electron_affinity_eV": 6.01}, "film": {"formula": "C", "space_group": "Fd-3m", "lattice_lengths_A": [3.559, 3.559, 3.559], "face": "(110)", "cells_in_the_ending": 1, "outer_planes_before_relaxing": "C₂, C₂ at 1.3 Å, C₂ at 2.5 Å", "note": "The lattice lengths are the unstrained crystal's, and the bare levels the strained film's.", "hse06_gap_eV": 5.3, "r2scan_rvv10_gap_without_spin_orbit_coupling_eV": 4.34, "spin_orbit_coupling_included": false, "bare_ionisation_energy_eV": 6.72, "bare_electron_affinity_eV": 1.42}, "fit": "8 cells of C(110) on 1 of Rb₂PbCl₆(110), with [001] along [1-10], in 72.7 Å² and 255 atoms; the film is strained by +0.8% and +0.8% in the plane and +0.0% along its normal", "values": {"valence_offset_eV": 0.3, "conduction_offset_eV": 3.31, "work_of_separation_J_per_m2": 0.58, "shortest_distance_across_A": 1.8, "interface_dipole_eV": -1.28, "alignment": "staggered (type II), with the lower conduction edge in Rb₂PbCl₆ and the higher valence edge in C"}, "standard_errors": {}, "definitions": {"valence_offset_eV": "The film's valence edge less the substrate's.", "conduction_offset_eV": "The film's conduction edge less the substrate's.", "work_of_separation_J_per_m2": "The energy to part the interface into two relaxed slabs, with the film still strained.", "shortest_distance_across_A": "The shortest distance between an atom of the substrate and one of the film.", "interface_dipole_eV": "How far joining raises the film's levels against the substrate's, from where a common vacuum level puts them."}, "search": ["the learned potential PET-MAD, with D3's dispersion, relaxed 32 placings, and has a work of separation of 0.64 J/m² for this one", "Rb₂PbCl₆ ends, before relaxing and in one cell of its face, in Cl₂, Rb₂PbCl₂ at 1.8 Å (the cut goes through a plane of Cl₄, and leaves it partly filled, with Cl₂)", "C ends, before relaxing and in one cell of its face, in C₂, C₂ at 1.3 Å, C₂ at 2.5 Å", "the far face of C, away from the interface, is capped with hydrogen, which the count of atoms includes"], "other_endings": [], "bonding": "shortest distance across 1.80 Å (C–Cl, the film's atom first); contacts within 1.17 times their covalent radii and 0.7 Å of both atoms' shortest: C–Cl 2.8 per nm² at 1.80–1.82 Å", "structure": {"cell_A": [[7.171, 0.0, 0.0], [0.0, 10.141, 0.0], [0.0, 0.0, 53.76]], "symbols": "Cl Cl Rb Rb Pb Cl Cl Cl Cl Cl Cl Rb Rb Pb Cl Cl Cl Cl Cl Cl Rb Rb Pb Cl Cl Cl Cl Cl Cl Rb Rb Pb Cl Cl Cl Cl Cl Cl Rb Rb Pb Cl Cl Cl Cl Cl Cl Rb Rb Pb Cl Cl Cl Cl Cl Cl Rb Rb Pb Cl Cl Cl Cl C C C C C C C C C C C C C C C C C C C C C C H H C C C C C C C C C C C C C C C C C C C C C C H H C C C C C C C C C C C C C C C C C C C C C C H H C C C C C C C C C C C C C C C C C C C C C C H H C C C C C C C C C C C C C C C C C C C C C C H H C C C C C C C C C C C C C C C C C C C C C C H H C C C C C C C C C C C C C C C C C C C C C C H H C C C C C C C C C C C C C C C C C C C C C C H H", "substrate_atoms": 63, "positions_from_the_learned_potential_A": [[5.29, 0.0, 6.68], [1.88, 10.14, 6.69], [3.58, 2.33, 8.63], [3.58, 7.81, 8.62], [7.17, 10.14, 8.34], [7.16, 7.6, 8.44], [0.0, 2.54, 8.44], [1.74, 10.14, 10.23], [5.42, 0.0, 10.23], [1.82, 5.07, 10.17], [5.34, 5.07, 10.17], [0.0, 7.63, 12.01], [7.17, 2.51, 12.01], [3.59, 5.07, 12.01], [3.58, 2.53, 12.03], [3.59, 7.61, 12.03], [5.38, 5.07, 13.8], [1.79, 5.07, 13.8], [5.38, 0.0, 13.8], [1.79, 0.0, 13.8], [3.59, 2.54, 15.59], [3.59, 7.61, 15.59], [0.0, 0.0, 15.59], [0.0, 7.61, 15.59], [0.0, 2.53, 15.59], [1.79, 0.0, 17.38], [5.38, 0.0, 17.38], [1.79, 5.07, 17.39], [5.38, 5.07, 17.39], [0.0, 7.61, 19.18], [0.0, 2.54, 19.18], [3.59, 5.07, 19.18], [3.59, 2.54, 19.18], [3.59, 7.6, 19.18], [5.38, 5.07, 20.97], [1.79, 5.07, 20.97], [5.38, 0.0, 20.97], [1.79, 0.0, 20.97], [3.59, 2.54, 22.76], [3.59, 7.61, 22.76], [0.0, 0.0, 22.76], [0.0, 7.61, 22.76], [0.0, 2.53, 22.76], [1.79, 0.0, 24.55], [5.38, 0.0, 24.55], [1.79, 5.07, 24.56], [5.38, 5.07, 24.56], [7.16, 7.62, 26.45], [0.03, 2.34, 26.51], [3.59, 5.06, 26.32], [3.64, 2.49, 26.23], [3.52, 7.58, 26.35], [5.36, 5.09, 28.15], [1.8, 4.92, 28.15], [5.34, 9.6, 28.65], [1.79, 9.89, 28.49], [3.65, 2.34, 29.4], [3.46, 7.33, 29.86], [0.06, 9.83, 30.46], [0.38, 7.09, 30.7], [6.89, 2.44, 29.9], [1.59, 2.05, 32.11], [4.27, 0.42, 32.06], [3.36, 3.09, 46.16], [2.51, 1.82, 46.16], [1.59, 1.82, 44.94], [0.7, 3.09, 44.94], [3.38, 3.09, 43.68], [2.49, 1.82, 43.68], [1.59, 1.83, 42.43], [0.69, 3.09, 42.43], [3.38, 3.09, 41.17], [2.49, 1.83, 41.17], [1.59, 1.83, 39.91], [0.69, 3.09, 39.91], [3.38, 3.09, 38.66], [2.49, 1.83, 38.66], [1.59, 1.83, 37.4], [0.69, 3.09, 37.4], [3.39, 3.09, 36.15], [2.5, 1.82, 36.14], [1.61, 1.82, 34.87], [0.74, 3.09, 34.85], [3.32, 3.14, 33.75], [2.54, 1.87, 33.62], [3.96, 3.09, 47.08], [1.91, 1.82, 47.08], [6.95, 3.09, 46.16], [6.1, 1.82, 46.16], [5.17, 1.82, 44.94], [4.28, 3.09, 44.94], [6.97, 3.09, 43.68], [6.07, 1.82, 43.68], [5.18, 1.83, 42.43], [4.28, 3.09, 42.43], [6.97, 3.09, 41.17], [6.07, 1.83, 41.17], [5.18, 1.83, 39.91], [4.28, 3.09, 39.91], [6.97, 3.09, 38.66], [6.07, 1.83, 38.66], [5.18, 1.83, 37.4], [4.28, 3.09, 37.4], [6.96, 3.09, 36.14], [6.07, 1.82, 36.15], [5.13, 1.82, 34.86], [4.3, 3.09, 34.87], [6.84, 3.09, 33.82], [6.18, 1.82, 33.81], [0.38, 3.09, 47.08], [5.5, 1.82, 47.08], [3.36, 5.63, 46.16], [2.51, 4.36, 46.16], [1.59, 4.36, 44.94], [0.7, 5.63, 44.94], [3.38, 5.63, 43.68], [2.49, 4.36, 43.68], [1.59, 4.36, 42.43], [0.69, 5.63, 42.43], [3.38, 5.63, 41.17], [2.49, 4.36, 41.17], [1.59, 4.36, 39.91], [0.69, 5.63, 39.91], [3.38, 5.63, 38.66], [2.49, 4.36, 38.66], [1.59, 4.36, 37.4], [0.69, 5.63, 37.4], [3.38, 5.63, 36.15], [2.49, 4.36, 36.15], [1.57, 4.36, 34.85], [0.73, 5.62, 34.85], [3.28, 5.65, 33.8], [2.64, 4.36, 33.8], [3.96, 5.63, 47.08], [1.91, 4.36, 47.08], [6.95, 5.63, 46.16], [6.1, 4.36, 46.16], [5.17, 4.36, 44.94], [4.28, 5.63, 44.94], [6.97, 5.63, 43.68], [6.07, 4.36, 43.68], [5.18, 4.36, 42.43], [4.28, 5.63, 42.43], [6.97, 5.63, 41.17], [6.07, 4.36, 41.17], [5.18, 4.36, 39.91], [4.28, 5.63, 39.91], [6.97, 5.63, 38.66], [6.07, 4.36, 38.66], [5.18, 4.36, 37.4], [4.28, 5.63, 37.4], [6.96, 5.63, 36.14], [6.07, 4.36, 36.15], [5.14, 4.36, 34.86], [4.32, 5.63, 34.86], [6.84, 5.63, 33.82], [6.18, 4.36, 33.79], [0.38, 5.63, 47.08], [5.5, 4.36, 47.08], [3.36, 8.16, 46.16], [2.51, 6.89, 46.16], [1.59, 6.9, 44.94], [0.7, 8.16, 44.94], [3.38, 8.16, 43.68], [2.49, 6.9, 43.68], [1.59, 6.9, 42.43], [0.69, 8.16, 42.43], [3.38, 8.16, 41.17], [2.49, 6.9, 41.17], [1.59, 6.9, 39.91], [0.69, 8.16, 39.91], [3.38, 8.16, 38.66], [2.49, 6.9, 38.66], [1.59, 6.9, 37.4], [0.69, 8.16, 37.4], [3.38, 8.16, 36.15], [2.49, 6.9, 36.15], [1.56, 6.89, 34.86], [0.74, 8.16, 34.85], [3.24, 8.16, 33.79], [2.59, 6.88, 33.8], [3.96, 8.16, 47.08], [1.91, 6.89, 47.08], [6.95, 8.16, 46.16], [6.1, 6.89, 46.16], [5.17, 6.9, 44.94], [4.28, 8.16, 44.94], [6.97, 8.16, 43.68], [6.07, 6.9, 43.68], [5.18, 6.9, 42.43], [4.28, 8.16, 42.43], [6.97, 8.16, 41.17], [6.07, 6.9, 41.17], [5.18, 6.9, 39.91], [4.28, 8.16, 39.91], [6.97, 8.16, 38.66], [6.07, 6.9, 38.66], [5.18, 6.9, 37.4], [4.28, 8.16, 37.4], [6.96, 8.17, 36.14], [6.08, 6.9, 36.15], [5.15, 6.9, 34.87], [4.31, 8.16, 34.86], [6.86, 8.17, 33.8], [6.19, 6.9, 33.81], [0.38, 8.16, 47.08], [5.5, 6.89, 47.08], [3.36, 0.56, 46.16], [2.51, 9.43, 46.16], [1.59, 9.43, 44.94], [0.7, 0.56, 44.94], [3.38, 0.56, 43.68], [2.49, 9.43, 43.68], [1.59, 9.43, 42.43], [0.69, 0.56, 42.43], [3.38, 0.56, 41.17], [2.49, 9.43, 41.17], [1.59, 9.43, 39.91], [0.69, 0.56, 39.91], [3.38, 0.56, 38.66], [2.49, 9.43, 38.66], [1.59, 9.43, 37.4], [0.69, 0.56, 37.4], [3.39, 0.56, 36.14], [2.49, 9.42, 36.15], [1.58, 9.43, 34.86], [0.75, 0.56, 34.86], [3.34, 0.53, 33.61], [2.56, 9.39, 33.74], [3.96, 0.56, 47.08], [1.91, 9.43, 47.08], [6.95, 0.56, 46.16], [6.1, 9.43, 46.16], [5.17, 9.43, 44.94], [4.28, 0.56, 44.94], [6.97, 0.56, 43.68], [6.07, 9.43, 43.68], [5.18, 9.43, 42.43], [4.28, 0.56, 42.43], [6.97, 0.56, 41.17], [6.07, 9.43, 41.17], [5.18, 9.43, 39.91], [4.28, 0.56, 39.91], [6.97, 0.56, 38.66], [6.07, 9.43, 38.66], [5.18, 9.43, 37.4], [4.28, 0.56, 37.4], [6.97, 0.56, 36.14], [6.07, 9.43, 36.15], [5.13, 9.43, 34.85], [4.27, 0.57, 34.86], [6.87, 0.56, 33.81], [6.2, 9.43, 33.83], [0.38, 0.56, 47.08], [5.5, 9.43, 47.08]], "relaxed_positions_A": [[5.29, 0.0, 6.68], [1.88, 10.14, 6.69], [3.58, 2.33, 8.63], [3.58, 7.81, 8.62], [7.17, 10.14, 8.34], [7.16, 7.6, 8.44], [0.0, 2.54, 8.44], [1.74, 10.14, 10.23], [5.42, 0.0, 10.23], [1.82, 5.07, 10.17], [5.34, 5.07, 10.17], [0.0, 7.63, 12.01], [7.17, 2.51, 12.01], [3.59, 5.07, 12.01], [3.58, 2.53, 12.03], [3.59, 7.61, 12.03], [5.38, 5.07, 13.8], [1.79, 5.07, 13.8], [5.38, 0.0, 13.8], [1.79, 0.0, 13.8], [3.59, 2.54, 15.59], [3.59, 7.61, 15.59], [0.0, 0.0, 15.59], [0.0, 7.61, 15.59], [0.0, 2.53, 15.59], [1.79, 0.0, 17.38], [5.38, 0.0, 17.38], [1.79, 5.07, 17.39], [5.38, 5.07, 17.39], [0.0, 7.61, 19.18], [0.0, 2.54, 19.18], [3.59, 5.07, 19.18], [3.59, 2.54, 19.18], [3.59, 7.6, 19.18], [5.38, 5.07, 20.97], [1.79, 5.07, 20.97], [5.38, 0.0, 20.97], [1.79, 0.0, 20.97], [3.59, 2.54, 22.76], [3.59, 7.61, 22.76], [0.0, 0.0, 22.76], [0.0, 7.61, 22.76], [0.0, 2.53, 22.76], [1.79, 0.0, 24.55], [5.38, 0.0, 24.55], [1.79, 5.07, 24.56], [5.38, 5.07, 24.56], [7.17, 7.63, 26.43], [0.02, 2.38, 26.48], [3.58, 5.07, 26.31], [3.63, 2.51, 26.22], [3.52, 7.6, 26.33], [5.36, 5.1, 28.13], [1.8, 4.96, 28.13], [5.33, 9.69, 28.51], [1.81, 9.95, 28.44], [3.65, 2.41, 29.39], [3.49, 7.36, 29.77], [0.02, 9.9, 30.34], [0.33, 7.15, 30.57], [6.88, 2.53, 29.85], [1.61, 2.09, 32.08], [4.24, 0.45, 32.03], [3.37, 3.13, 46.17], [2.52, 1.87, 46.17], [1.59, 1.87, 44.94], [0.71, 3.13, 44.94], [3.39, 3.13, 43.69], [2.49, 1.87, 43.69], [1.6, 1.87, 42.44], [0.7, 3.13, 42.44], [3.39, 3.13, 41.18], [2.49, 1.87, 41.18], [1.6, 1.87, 39.92], [0.7, 3.13, 39.92], [3.39, 3.13, 38.66], [2.49, 1.87, 38.66], [1.6, 1.87, 37.4], [0.7, 3.13, 37.4], [3.39, 3.13, 36.15], [2.5, 1.87, 36.14], [1.61, 1.87, 34.87], [0.74, 3.14, 34.86], [3.33, 3.18, 33.75], [2.54, 1.9, 33.61], [3.97, 3.13, 47.08], [1.92, 1.87, 47.08], [6.96, 3.13, 46.17], [6.1, 1.87, 46.17], [5.18, 1.87, 44.94], [4.29, 3.13, 44.94], [6.98, 3.13, 43.69], [6.08, 1.87, 43.69], [5.18, 1.87, 42.44], [4.29, 3.13, 42.44], [6.97, 3.13, 41.18], [6.08, 1.87, 41.18], [5.18, 1.87, 39.92], [4.29, 3.13, 39.92], [6.97, 3.13, 38.66], [6.08, 1.87, 38.66], [5.18, 1.87, 37.4], [4.29, 3.13, 37.4], [6.98, 3.13, 36.15], [6.08, 1.86, 36.15], [5.13, 1.87, 34.87], [4.3, 3.14, 34.88], [6.86, 3.13, 33.8], [6.17, 1.87, 33.8], [0.38, 3.13, 47.08], [5.5, 1.87, 47.08], [3.37, 5.67, 46.17], [2.52, 4.4, 46.17], [1.59, 4.4, 44.94], [0.71, 5.67, 44.94], [3.39, 5.67, 43.69], [2.49, 4.4, 43.69], [1.6, 4.4, 42.44], [0.7, 5.67, 42.44], [3.39, 5.67, 41.18], [2.49, 4.4, 41.18], [1.6, 4.4, 39.92], [0.7, 5.67, 39.92], [3.39, 5.67, 38.66], [2.49, 4.4, 38.66], [1.6, 4.4, 37.4], [0.7, 5.67, 37.4], [3.39, 5.67, 36.15], [2.5, 4.4, 36.15], [1.58, 4.41, 34.86], [0.72, 5.67, 34.86], [3.3, 5.68, 33.77], [2.61, 4.42, 33.76], [3.97, 5.67, 47.08], [1.92, 4.4, 47.08], [6.96, 5.67, 46.17], [6.1, 4.4, 46.17], [5.18, 4.4, 44.94], [4.29, 5.67, 44.94], [6.98, 5.67, 43.69], [6.08, 4.4, 43.69], [5.18, 4.4, 42.44], [4.29, 5.67, 42.44], [6.97, 5.67, 41.18], [6.08, 4.4, 41.18], [5.18, 4.4, 39.92], [4.29, 5.67, 39.92], [6.97, 5.67, 38.66], [6.08, 4.4, 38.66], [5.18, 4.4, 37.4], [4.29, 5.67, 37.4], [6.97, 5.67, 36.15], [6.08, 4.4, 36.15], [5.15, 4.41, 34.87], [4.32, 5.68, 34.87], [6.87, 5.67, 33.77], [6.17, 4.4, 33.77], [0.38, 5.67, 47.08], [5.5, 4.4, 47.08], [3.37, 8.2, 46.17], [2.52, 6.94, 46.17], [1.59, 6.94, 44.94], [0.71, 8.2, 44.94], [3.39, 8.2, 43.69], [2.49, 6.94, 43.69], [1.6, 6.94, 42.44], [0.7, 8.21, 42.44], [3.39, 8.21, 41.18], [2.49, 6.94, 41.18], [1.6, 6.94, 39.92], [0.7, 8.21, 39.92], [3.39, 8.21, 38.66], [2.49, 6.94, 38.66], [1.6, 6.94, 37.4], [0.7, 8.21, 37.4], [3.38, 8.21, 36.15], [2.5, 6.94, 36.15], [1.56, 6.93, 34.87], [0.73, 8.2, 34.86], [3.28, 8.19, 33.75], [2.58, 6.93, 33.78], [3.97, 8.2, 47.08], [1.92, 6.94, 47.08], [6.96, 8.2, 46.17], [6.1, 6.94, 46.17], [5.18, 6.94, 44.94], [4.29, 8.2, 44.94], [6.98, 8.2, 43.69], [6.08, 6.94, 43.69], [5.18, 6.94, 42.44], [4.29, 8.21, 42.44], [6.97, 8.21, 41.18], [6.08, 6.94, 41.18], [5.18, 6.94, 39.92], [4.29, 8.21, 39.92], [6.97, 8.21, 38.66], [6.08, 6.94, 38.66], [5.18, 6.94, 37.4], [4.29, 8.21, 37.4], [6.97, 8.21, 36.15], [6.08, 6.94, 36.15], [5.16, 6.94, 34.86], [4.31, 8.2, 34.86], [6.88, 8.21, 33.78], [6.17, 6.94, 33.77], [0.38, 8.2, 47.08], [5.5, 6.94, 47.08], [3.37, 0.6, 46.17], [2.52, 9.47, 46.17], [1.59, 9.47, 44.94], [0.71, 0.6, 44.94], [3.39, 0.6, 43.69], [2.49, 9.47, 43.69], [1.6, 9.47, 42.44], [0.7, 0.6, 42.44], [3.39, 0.6, 41.18], [2.49, 9.47, 41.18], [1.6, 9.47, 39.92], [0.7, 0.6, 39.92], [3.39, 0.6, 38.66], [2.49, 9.47, 38.66], [1.6, 9.47, 37.4], [0.7, 0.6, 37.4], [3.38, 0.6, 36.14], [2.49, 9.47, 36.15], [1.59, 9.47, 34.88], [0.75, 0.6, 34.87], [3.34, 0.57, 33.61], [2.55, 9.43, 33.74], [3.97, 0.6, 47.08], [1.92, 9.47, 47.08], [6.96, 0.6, 46.17], [6.1, 9.47, 46.17], [5.18, 9.47, 44.94], [4.29, 0.6, 44.94], [6.98, 0.6, 43.69], [6.08, 9.47, 43.69], [5.18, 9.47, 42.44], [4.29, 0.6, 42.44], [6.97, 0.6, 41.18], [6.08, 9.47, 41.18], [5.18, 9.47, 39.92], [4.29, 0.6, 39.92], [6.97, 0.6, 38.66], [6.08, 9.47, 38.66], [5.18, 9.47, 37.4], [4.29, 0.6, 37.4], [6.98, 0.6, 36.15], [6.08, 9.48, 36.15], [5.14, 9.47, 34.86], [4.27, 0.6, 34.86], [6.88, 0.6, 33.8], [6.19, 9.48, 33.8], [0.38, 0.6, 47.08], [5.5, 9.47, 47.08]], "largest_force_eV_per_A": 0.212}, "spins_of_the_dangling_bonds": ["from a start with alternating spins, and in our DFT code's spheres, the 16 atoms with dangling bonds on C's joining face keep 0.25 to 0.26 µB, of both signs, when it's bare, and 0.02 to 0.29 µB, of both signs, in the joined cell", "spin on the dangling bonds of its joining face lowers C's bare slab by 0.28 J/m², once it's relaxed again", "starting the dangling bonds with spin lowers the joined cell by 0.24 J/m², once it's relaxed again"], "notes_on_the_results": {"warnings": ["Rb₂PbCl₆'s bare levels, and so the dipole, are those of its partly filled plane, and may be far from a real surface's. So may the line-up, where the crystals hardly bond.", "Alone, the slab of C has states deep in its gap, as a face that isn't fully reconstructed does. Its bare levels, the dipole and the work may therefore be far from a real surface's, and so may the line-up where the crystals hardly bond.", "The joined cell has rearranged, moving an atom of Cl in Rb₂PbCl₆ by 2.1 Å, and another search could end elsewhere.", "The crystals have begun to react or mix, and the values include that. These atoms have lost at least half of their shortest bonds to their own crystal, and are bonded to the other: 1 Cl of Rb₂PbCl₆ (from Pb to C).", "The dangling bonds' spins were started only in the collinear ways that the method names, on structures that were found without them. r²SCAN often favours magnetism too much, and the real face may have none.", "The comparison with measurements had no search of the whole zone, and took every spin–orbit shift from r²SCAN, so it doesn't test how the edges of Rb₂PbCl₆ are found here."]}, "run_times": ["structure search with the learned potential PET-MAD and D3 (255 atoms): 1,343 s on 16 vCPUs (AMD EPYC).", "r²SCAN+rVV10 potentials and edges of a bulk crystal in our DFT code, 2 runs (2 to 9 atoms): 5 to 7 s each on 16 vCPUs (AMD EPYC).", "HSE06 band edges of a bulk crystal in our DFT code, 2 runs (2 to 9 atoms): 4 to 6 s each on 16 vCPUs (AMD EPYC).", "r²SCAN+rVV10 relaxation of a slab in our DFT code, 3 runs (63 to 255 atoms): 63 to 1,538 s each on 16 vCPUs (AMD EPYC, Intel Xeon).", "r²SCAN+rVV10 single point of a slab in our DFT code, 3 runs (63 to 255 atoms): 32 to 181 s each on 16 vCPUs (AMD EPYC, Intel Xeon).", "r²SCAN+rVV10 single point of a slab, from further starts of its spins, in our DFT code, 4 runs (192 to 255 atoms): 85 to 757 s each on 16 vCPUs (AMD EPYC, Intel Xeon).", "r²SCAN+rVV10 relaxation of a slab, from further starts of its spins, in our DFT code, 2 runs (192 to 255 atoms): 819 to 2,376 s each on 16 vCPUs (AMD EPYC, Intel Xeon).", "HSE06 band edges of Rb₂PbCl₆, at listed points and over the zone, in our DFT code (9 atoms): 14 s on 16 vCPUs (AMD EPYC).", "HSE06 band edges of Rb₂PbCl₆ over the zone, without and with spin–orbit coupling, each started from r²SCAN, in our DFT code (9 atoms): 57 s on 16 vCPUs (Intel Xeon).", "HSE06 band edges of C, at listed points and over the zone, in our DFT code (2 atoms): 6 s on 16 vCPUs (AMD EPYC)."]}